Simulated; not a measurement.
{"formula": "Cs2US3", "space_group": "C2/m", "property": "orbital make-up of the electronic states", "method": {"name": "r²SCAN+rVV10, with Löwdin's projections of the states", "program": "our DFT code", "known_error": "In our tests on 61 crystals, our DFT code and VASP agreed within 0.05 eV on a centre and 1 point on a share nine times in ten, but another choice of orbitals often changes a share by 10 to 60% of itself, and typically moves a centre by 0.1 eV, or by 0.3 for an early metal's d and 0.7 for a metal's p."}, "notes": ["Our DFT code projects the states on free atoms' orbitals, made orthogonal by Löwdin's method, and our own script averages over energy, so counts and shares are approximate.", "The remaining notes are on the crystal's structure and ground state.", "A partly filled 5f shell has several states in r²SCAN, and a calculation can end in one that is up to 0.1 eV per atom above the lowest, with another gap and another ranking of the magnetic orders.", "The ground state's moments on uranium are the spins alone, without the orbital moments that spin–orbit coupling brings. The real moments on uranium, and their order, may be quite different, or they may vanish.", "r²SCAN puts the filled 5f levels of uranium too high and the empty ones too low, so the real gap may be much wider than r²SCAN's.", "With spin–orbit coupling a gap in r²SCAN+rVV10 is usually too narrow, so it needn't be nearer the real one than the gap without.", "r²SCAN+rVV10 can choose the wrong magnetic order, or give one to a crystal that really has none."], "structure": {"cell": {"a": 7.529, "b": 12.899, "c": 8.424, "beta": 107.53}, "sites": [["Cs", "2a", 0, 0, 0], ["Cs", "2d", 0, 0.5, 0.5], ["Cs", "4g", 0, 0.3523, 0], ["U", "4h", 0, 0.1685, 0.5], ["S", "4i", 0.1668, 0, 0.6846], ["S", "8j", 0.2382, 0.2002, 0.3056]], "relaxed_in": "r²SCAN+rVV10", "starting_structure": "a guess, made by putting other elements into another crystal's structure, and relaxing or resizing it with learned potentials"}, "values": {"filled_shells": null, "shares_of_the_band_edges_percent": null}, "ground_state": {"method": "r²SCAN+rVV10", "program": "our DFT code", "energy_above_hull_meV_per_atom": 0, "magnetic_order": "antiferromagnetic"}, "notes_on_the_results": {"notes": ["A run for this analysis departs from the ground state's: the gap between the same k-points is 0.37 eV in place of 0.69. So one of the two isn't converged, or they are in different states. For that reason its figures, which follow, don't count as the crystal's values. Filled states per atom, of the shells that this analysis covers, with their centre, and in brackets their mean energies around the 10% and the 90% mark: Cs 5p, 6.0 electrons at −9.20 eV (−9.89 to −8.38); U 6d, 2.3 electrons at −4.75 eV (−12.57 to −2.41); U 5f, 2.8 electrons at −1.01 eV (−2.56 to −0.09); S 3p, 4.8 electrons at −2.68 eV (−3.79 to −1.84). Energies are from the valence-band top, and states are counted down to −12 eV, or −17 for Cs 5p, U 6d and S 3p. A shell may have gaps between its marks, and a little weight in a distant band can pull either one far out. The d shell of U is wide enough to take in part of its neighbours' states, so its count can be too high. The highest energy at which Cs 5p holds most of the states is −8.38 eV, and the next band begins 4.20 eV above that. In reality the 5f states of U are much changed by spin–orbit coupling and by correlation, which are left out, so their figures are only a rough guide.", "A run for this analysis departs from the ground state's: the gap between the same k-points is 0.37 eV in place of 0.69. So one of the two isn't converged, or they are in different states. For that reason its figures, which follow, don't count as the crystal's values. States within 0.3 eV of the valence-band top: 87% U 5f, 6% S 3p, 4% U 6d and 3% in other orbitals. The highest filled state itself is 85% U 5f, 8% S 3p, 4% U 6d and 4% in other orbitals. The d shell of U is wide enough to take in part of its neighbours' states, so its share can be too high. States within 0.3 eV of the conduction-band bottom: 74% U 5f, 19% S 3p, 2% U 6d and 4% in other orbitals. The lowest empty state itself is 78% U 5f, 15% S 3p, 4% U 6d and 4% in other orbitals. The analysis covers only U 6d, U 5f and S 3p, so any other shell, such as the s of Cs and U, counts among the other orbitals, however large its part. In reality the 5f states of U are much changed by spin–orbit coupling and by correlation, which are left out, so their figures are only a rough guide."]}, "run_times": {"this_property": ["Our DFT code, r²SCAN+rVV10 single point with density of states, 2 runs (24 atoms, 280-point k-mesh for the density of states, spin-polarised): 3.4 min (120 k-points) and 5.0 min (48 k-points) on 16 vCPUs."]}}